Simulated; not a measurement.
{"material": "P6₃/mmc PtSn(10-10) on Pnma Sb₂S₃(100)", "family": "metals on semiconductors and insulators", "design": {"substrate": "Sb2S3", "film": "PtSn", "fit": 1}, "method": "One abrupt interface between two stoichiometric slabs in vacuum, at 0 K, with the film strained to the substrate. Indices are on the axes of each space group's standard setting. Each crystal was relaxed beforehand in r²SCAN+rVV10 in VASP. The learned potential PET-MAD ranked its faces and endings, and with D3 chose the arrangement, and but for magnetic metals and some other magnets set the film's thinning and inner displacements and each slab's far face, which DFT holds as they are. r²SCAN+rVV10 in our DFT code (PAW, 480 eV, dipole correction) relaxed up to 6 Å on each side of the interface, and the same atoms of each slab alone, for up to three pairs of endings. The values are those of the pair with the highest work of separation less the cost of its two cuts, which is the potential's less what the bare slabs gain in DFT. Band edges are those of the unstrained bulk crystals in HSE06, plus any spin–orbit shift from r²SCAN in VASP, lined up by the atoms' potentials in each slab's middle, and followed to the interface along any field there.", "check_against_measurements": {"summary": "The barriers were compared with published measurements on 249 pairs, whatever face was measured and with a pair's two barriers related by its measured gap, and were 0.45 eV off for electrons and 0.53 for holes (root mean square), with the largest misses on wide gaps. Their differences between two substrates under one metal beat predicting none, though for electrons only narrowly without the gaps of over 5 eV, but those between two metals on one substrate didn't: they were 0.44 eV off against 0.38, though 70% of those measured at 0.2 eV or more had the right sign. The works were compared with those of 62 pairs, mostly from liquid drops on ceramics or glass and then raised by 28% (the median by which the solid metals' calculated surface energies exceed their liquids' measured surface tensions), and were 0.76 J/m² too high on average, most of all on nitrides, SiC and diamond, and their differences were worse than predicting none (1.04 against 0.54 J/m²). The dipole is unchecked. Where two metals' barriers were calculated to differ by 0.65 eV or more, the measured difference was typically a third of that, so a ranking of metals is the calculation's, and may not hold in real contacts. The 25 electron barriers that were calculated at 0.6 eV or less, with 1.5 eV or more for holes, were 0.5 eV too low on average. About a fifth of the library was added after this comparison: most of its magnets, ordered alloys and semimetals, every crystal of over 24 atoms, and those with Pr, Nd or a noble gas. Eleven electron barriers with those metals, seven of them Cr's, were then 0.77 eV off, or 0.43 without Cr on BN, which was 2.2 eV too low. Three more were stopped unfinished.", "properties": {"electron barrier": {"bar": "missed, with an error in a change of substrate of 0.63 eV, against a bar of 0.40 and 1.31 for predicting no change", "least_change_taken_as_resolved": "0.65 eV"}, "hole barrier": {"bar": "missed, with an error in a change of substrate of 0.80 eV, against a bar of 0.40 and 1.71 for predicting no change", "least_change_taken_as_resolved": "0.8 eV"}}, "failed": {"a barrier's change between two metals on one substrate": "an error of 0.44 eV, against a bar of 0.40 and 0.38 for predicting no change", "work of separation": "an error in a change of 1.04 J/m², against a bar of 0.45 and 0.54 for predicting no change"}}, "known_limit": "Against measurements of liquid metals on crystals with a gap, this method's works of separation did worse than predicting no change. They are those of ideal, clean faces, and can be many times the measured ones, above all on diamond, SiC and nitrides.", "warnings": ["Nothing tests how far the two crystals would react in time, or whether this interface could be grown. Other faces, endings or oxygen contents can give very different values."], "substrate": {"formula": "Sb2S3", "space_group": "Pnma", "lattice_lengths_A": [11.443, 3.839, 11.22], "face": "(100)", "cells_in_the_ending": 1, "outer_planes_before_relaxing": "S, SbS at 0.8 Å, SbS at 1.9 Å, SbS at 2.8 Å", "on_the_relaxed_bare_face": "each element's outermost atom lies at a depth of 0.0 Å for S and 0.7 Å for Sb", "hse06_gap_eV": 1.78, "r2scan_rvv10_gap_without_spin_orbit_coupling_eV": 1.47, "spin_orbit_coupling_included": true, "bare_ionisation_energy_eV": 5.78, "bare_electron_affinity_eV": 4.0}, "film": {"formula": "PtSn", "space_group": "P6_3/mmc", "lattice_lengths_A": [4.128, 4.128, 5.466], "face": "(10-10)", "cells_in_the_ending": 1, "outer_planes_before_relaxing": "Sn, Pt₂ at 1.2 Å, Sn at 2.4 Å", "on_the_relaxed_bare_face": "each element's outermost atom lies at a depth of 0.0 Å for Sn and 1.3 Å for Pt", "note": "The lattice lengths are the unstrained crystal's, and the bare levels the strained film's.", "bare_work_function_eV": 4.58}, "fit": "6 cells of PtSn(10-10) on 3 of Sb₂S₃(100), with [1-21-6] along [010], in 129.2 Å² and 216 atoms; the film is strained by −0.1% and −4.5% in the plane and +3.2% along its normal", "values": {"electron_barrier_eV": 0.39, "hole_barrier_eV": 1.39, "work_of_separation_J_per_m2": 0.45, "shortest_distance_across_A": 2.48, "interface_dipole_eV": 0.19}, "standard_errors": {}, "definitions": {"electron_barrier_eV": "The substrate's conduction edge less the Fermi level.", "hole_barrier_eV": "The Fermi level less the substrate's valence edge.", "work_of_separation_J_per_m2": "The energy to part the interface into two relaxed slabs, with the film still strained.", "shortest_distance_across_A": "The shortest distance between an atom of the substrate and one of the film.", "interface_dipole_eV": "How far joining raises the film's levels against the substrate's, from where a common vacuum level puts them."}, "search": ["the learned potential PET-MAD, with D3's dispersion, relaxed 32 placings, and has a work of separation of 0.53 J/m² for this one", "Sb₂S₃ ends, before relaxing and in one cell of its face, in S, SbS at 0.8 Å, SbS at 1.9 Å, SbS at 2.8 Å", "PtSn ends, before relaxing and in one cell of its face, in Sn, Pt₂ at 1.2 Å, Sn at 2.4 Å"], "other_endings": [], "bonding": "shortest distance across 2.48 Å (Sn–S, the film's atom first); contacts within 1.17 times their covalent radii and 0.7 Å of both atoms' shortest: Sn–S 2.3 per nm² at 2.48–2.74 Å, Sn–Sb 0.8 per nm² at 2.90 Å", "structure": {"cell_A": [[-11.517, 0.0, 0.0], [-3.839, -11.22, 0.0], [0.0, 0.0, 50.4]], "symbols": "S Sb S S Sb Sb S S Sb S S Sb S S Sb Sb S S Sb S S Sb S S Sb Sb S S Sb S S Sb S S Sb Sb S S Sb S S Sb S S Sb Sb S S Sb S S Sb S S Sb Sb S S Sb S S Sb S S Sb Sb S S Sb S S Sb S S Sb Sb S S Sb S S Sb S S Sb Sb S S Sb S S Sb S S Sb Sb S S Sb S S Sb S S Sb Sb S S Sb S S Sb S S Sb Sb S S Sb S Sn Pt Pt Sn Sn Pt Pt Sn Sn Pt Pt Sn Sn Pt Pt Sn Sn Pt Pt Sn Sn Pt Pt Sn Sn Pt Pt Sn Sn Pt Pt Sn Sn Pt Pt Sn Sn Pt Pt Sn Sn Pt Pt Sn Sn Pt Pt Sn Sn Pt Pt Sn Sn Pt Pt Sn Sn Pt Pt Sn Sn Pt Pt Sn Sn Pt Pt Sn Sn Pt Pt Sn Sn Pt Pt Sn Sn Pt Pt Sn Sn Pt Pt Sn Sn Pt Pt Sn Sn Pt Pt Sn Sn Pt Pt Sn", "substrate_atoms": 120, "positions_from_the_learned_potential_A": [[-10.57, -9.14, 6.69], [-8.65, -10.79, 7.38], [-8.65, -6.27, 7.43], [-10.56, -1.45, 8.51], [-10.56, -7.39, 8.62], [-8.64, -3.62, 9.37], [-8.64, -9.91, 9.65], [-10.56, -4.97, 10.4], [-10.57, -0.42, 10.74], [-8.64, -2.2, 11.42], [-10.56, -7.75, 12.42], [-8.64, -6.0, 13.07], [-8.64, -10.54, 13.34], [-10.56, -4.24, 14.19], [-10.56, -9.27, 14.44], [-8.64, -1.95, 15.09], [-8.64, -6.98, 15.34], [-10.56, -0.68, 16.19], [-10.56, -5.22, 16.46], [-8.64, -3.47, 17.11], [-10.56, -9.08, 18.14], [-8.64, -10.83, 18.79], [-8.64, -6.29, 19.07], [-10.56, -1.37, 19.91], [-10.56, -7.56, 20.16], [-8.64, -3.66, 20.82], [-8.64, -9.85, 21.06], [-10.56, -4.93, 21.91], [-10.56, -0.39, 22.18], [-8.64, -2.14, 22.83], [-10.52, -7.87, 23.85], [-8.54, -6.06, 24.39], [-8.61, -10.51, 24.9], [-10.64, -3.9, 25.5], [-10.6, -9.17, 25.96], [-8.52, -1.8, 26.46], [-8.71, -6.94, 26.76], [-10.5, -0.79, 27.63], [-10.54, -5.17, 27.71], [-8.55, -3.51, 28.44], [-6.73, -9.14, 6.69], [-4.81, -10.79, 7.38], [-4.81, -6.27, 7.43], [-6.72, -1.45, 8.51], [-6.73, -7.39, 8.62], [-4.8, -3.62, 9.37], [-4.8, -9.91, 9.65], [-6.72, -4.97, 10.4], [-6.73, -0.42, 10.74], [-4.8, -2.2, 11.42], [-6.72, -7.75, 12.42], [-4.8, -6.0, 13.07], [-4.8, -10.54, 13.34], [-6.72, -4.24, 14.19], [-6.72, -9.27, 14.44], [-4.8, -1.95, 15.09], [-4.8, -6.98, 15.34], [-6.72, -0.68, 16.19], [-6.72, -5.22, 16.46], [-4.8, -3.47, 17.11], [-6.72, -9.08, 18.14], [-4.8, -10.83, 18.79], [-4.8, -6.29, 19.07], [-6.72, -1.37, 19.91], [-6.72, -7.56, 20.16], [-4.8, -3.66, 20.82], [-4.8, -9.85, 21.06], [-6.72, -4.93, 21.91], [-6.72, -0.39, 22.18], [-4.8, -2.14, 22.83], [-6.77, -7.79, 23.89], [-4.75, -5.91, 24.47], [-4.81, -10.43, 24.9], [-6.69, -4.36, 25.52], [-6.66, -9.17, 26.03], [-4.8, -1.42, 26.42], [-4.79, -7.04, 26.74], [-6.69, -0.62, 27.81], [-6.69, -5.37, 27.82], [-4.75, -3.65, 28.22], [-14.4, -9.14, 6.69], [-12.48, -10.79, 7.38], [-12.48, -6.27, 7.43], [-2.88, -1.45, 8.51], [-2.89, -7.39, 8.62], [-12.48, -3.62, 9.37], [-12.48, -9.91, 9.65], [-2.88, -4.97, 10.4], [-2.89, -0.42, 10.74], [-0.97, -2.2, 11.42], [-2.88, -7.75, 12.42], [-12.48, -6.0, 13.07], [-12.48, -10.54, 13.34], [-2.88, -4.24, 14.19], [-14.4, -9.27, 14.44], [-0.96, -1.95, 15.09], [-12.48, -6.98, 15.34], [-2.88, -0.68, 16.19], [-2.88, -5.22, 16.46], [-12.48, -3.47, 17.11], [-14.4, -9.08, 18.14], [-12.48, -10.83, 18.79], [-12.48, -6.29, 19.07], [-2.88, -1.37, 19.91], [-2.88, -7.56, 20.16], [-12.48, -3.66, 20.82], [-12.48, -9.85, 21.06], [-2.88, -4.93, 21.91], [-2.88, -0.39, 22.18], [-0.96, -2.14, 22.83], [-2.81, -7.81, 23.91], [-12.49, -6.07, 24.38], [-12.46, -10.55, 24.9], [-2.84, -4.39, 25.56], [-14.37, -9.28, 25.99], [-0.77, -2.13, 26.43], [-12.35, -6.98, 26.74], [-2.99, -0.48, 27.8], [-2.81, -5.35, 27.87], [-12.54, -3.5, 28.53], [-1.49, -3.1, 43.71], [-12.35, -5.45, 42.48], [-3.43, -4.49, 42.48], [-5.33, -5.9, 41.22], [-2.13, -4.97, 40.15], [-11.73, -3.57, 38.85], [-2.77, -2.63, 38.85], [-4.69, -4.03, 37.57], [-1.49, -3.09, 36.48], [-12.38, -5.45, 35.18], [-3.41, -4.51, 35.18], [-5.34, -5.92, 33.9], [-2.12, -5.0, 32.8], [-11.73, -3.56, 31.56], [-2.72, -2.59, 31.66], [-4.72, -4.0, 30.7], [-2.77, -6.84, 43.71], [-13.63, -9.19, 42.48], [-4.71, -8.23, 42.48], [-6.61, -9.64, 41.22], [-3.41, -8.71, 40.15], [-13.01, -7.31, 38.85], [-4.05, -6.37, 38.85], [-5.97, -7.77, 37.57], [-2.77, -6.83, 36.48], [-13.65, -9.17, 35.19], [-4.7, -8.24, 35.2], [-6.61, -9.63, 33.86], [-3.45, -8.7, 32.84], [-13.07, -7.37, 31.52], [-4.05, -6.43, 31.53], [-5.97, -7.79, 30.22], [-7.89, -4.97, 43.71], [-7.24, -7.32, 42.48], [-9.83, -6.36, 42.48], [-11.73, -7.77, 41.22], [-8.53, -6.84, 40.15], [-6.61, -5.44, 38.85], [-9.17, -4.5, 38.85], [-11.09, -5.9, 37.57], [-7.89, -4.96, 36.48], [-7.26, -7.31, 35.19], [-9.82, -6.38, 35.17], [-11.75, -7.79, 33.87], [-8.57, -6.92, 32.81], [-6.67, -5.51, 31.58], [-9.15, -4.53, 31.65], [-11.04, -6.0, 30.54], [-4.05, -10.58, 43.71], [-11.07, -1.71, 42.48], [-2.15, -0.75, 42.48], [-4.06, -2.16, 41.22], [-0.85, -1.23, 40.15], [-14.29, -11.05, 38.85], [-5.33, -10.11, 38.85], [-3.41, -0.29, 37.57], [-4.05, -10.57, 36.48], [-11.08, -1.67, 35.18], [-2.12, -0.74, 35.18], [-4.04, -2.15, 33.97], [-0.8, -1.18, 32.81], [-14.26, -10.92, 31.54], [-5.3, -10.1, 31.51], [-3.41, -0.3, 30.36], [-9.17, -8.71, 43.71], [-8.52, -11.06, 42.48], [-11.11, -10.1, 42.48], [-9.17, -0.29, 41.22], [-9.81, -10.58, 40.15], [-7.89, -9.18, 38.85], [-10.45, -8.24, 38.85], [-12.37, -9.64, 37.57], [-9.17, -8.7, 36.48], [-8.52, -11.03, 35.21], [-11.09, -10.1, 35.21], [-9.15, -0.27, 33.88], [-9.77, -10.55, 32.89], [-7.91, -9.17, 31.5], [-10.5, -8.4, 31.54], [-12.41, -9.61, 30.06], [-6.61, -1.23, 43.71], [-5.96, -3.58, 42.48], [-8.55, -2.62, 42.48], [-10.45, -4.03, 41.22], [-7.25, -3.1, 40.15], [-5.33, -1.7, 38.85], [-7.89, -0.76, 38.85], [-9.81, -2.16, 37.57], [-6.61, -1.22, 36.48], [-5.98, -3.57, 35.18], [-8.53, -2.62, 35.18], [-10.47, -4.02, 33.94], [-7.26, -3.05, 32.8], [-5.34, -1.62, 31.64], [-7.83, -0.6, 31.52], [-9.74, -2.12, 30.51]], "relaxed_positions_A": [[-10.57, -9.14, 6.69], [-8.65, -10.79, 7.38], [-8.65, -6.27, 7.43], [-10.56, -1.45, 8.51], [-10.56, -7.39, 8.62], [-8.64, -3.62, 9.37], [-8.64, -9.91, 9.65], [-10.56, -4.97, 10.4], [-10.57, -0.42, 10.74], [-8.64, -2.2, 11.42], [-10.56, -7.75, 12.42], [-8.64, -6.0, 13.07], [-8.64, -10.54, 13.34], [-10.56, -4.24, 14.19], [-10.56, -9.27, 14.44], [-8.64, -1.95, 15.09], [-8.64, -6.98, 15.34], [-10.56, -0.68, 16.19], [-10.56, -5.22, 16.46], [-8.64, -3.47, 17.11], [-10.56, -9.08, 18.14], [-8.64, -10.83, 18.79], [-8.64, -6.29, 19.07], [-10.56, -1.37, 19.91], [-10.56, -7.56, 20.16], [-8.64, -3.66, 20.82], [-8.64, -9.85, 21.06], [-10.56, -4.93, 21.91], [-10.56, -0.39, 22.18], [-8.64, -2.14, 22.83], [-10.51, -7.95, 23.91], [-8.5, -6.19, 24.51], [-8.6, -10.63, 24.95], [-10.59, -3.62, 25.45], [-10.58, -9.33, 26.0], [-8.56, -1.96, 26.58], [-8.57, -7.19, 26.81], [-10.49, -0.78, 27.69], [-10.51, -5.21, 27.84], [-8.57, -3.55, 28.61], [-6.73, -9.14, 6.69], [-4.81, -10.79, 7.38], [-4.81, -6.27, 7.43], [-6.72, -1.45, 8.51], [-6.73, -7.39, 8.62], [-4.8, -3.62, 9.37], [-4.8, -9.91, 9.65], [-6.72, -4.97, 10.4], [-6.73, -0.42, 10.74], [-4.8, -2.2, 11.42], [-6.72, -7.75, 12.42], [-4.8, -6.0, 13.07], [-4.8, -10.54, 13.34], [-6.72, -4.24, 14.19], [-6.72, -9.27, 14.44], [-4.8, -1.95, 15.09], [-4.8, -6.98, 15.34], [-6.72, -0.68, 16.19], [-6.72, -5.22, 16.46], [-4.8, -3.47, 17.11], [-6.72, -9.08, 18.14], [-4.8, -10.83, 18.79], [-4.8, -6.29, 19.07], [-6.72, -1.37, 19.91], [-6.72, -7.56, 20.16], [-4.8, -3.66, 20.82], [-4.8, -9.85, 21.06], [-6.72, -4.93, 21.91], [-6.72, -0.39, 22.18], [-4.8, -2.14, 22.83], [-6.74, -7.85, 23.85], [-4.72, -5.88, 24.57], [-4.74, -10.52, 24.81], [-6.68, -4.43, 25.58], [-6.64, -9.23, 25.98], [-4.82, -1.5, 26.65], [-4.8, -7.1, 26.78], [-6.71, -0.63, 27.94], [-6.66, -5.57, 27.9], [-4.71, -3.76, 28.35], [-14.4, -9.14, 6.69], [-12.48, -10.79, 7.38], [-12.48, -6.27, 7.43], [-2.88, -1.45, 8.51], [-2.89, -7.39, 8.62], [-12.48, -3.62, 9.37], [-12.48, -9.91, 9.65], [-2.88, -4.97, 10.4], [-2.89, -0.42, 10.74], [-0.97, -2.2, 11.42], [-2.88, -7.75, 12.42], [-12.48, -6.0, 13.07], [-12.48, -10.54, 13.34], [-2.88, -4.24, 14.19], [-14.4, -9.27, 14.44], [-0.96, -1.95, 15.09], [-12.48, -6.98, 15.34], [-2.88, -0.68, 16.19], [-2.88, -5.22, 16.46], [-12.48, -3.47, 17.11], [-14.4, -9.08, 18.14], [-12.48, -10.83, 18.79], [-12.48, -6.29, 19.07], [-2.88, -1.37, 19.91], [-2.88, -7.56, 20.16], [-12.48, -3.66, 20.82], [-12.48, -9.85, 21.06], [-2.88, -4.93, 21.91], [-2.88, -0.39, 22.18], [-0.96, -2.14, 22.83], [-2.77, -7.83, 23.92], [-12.48, -6.17, 24.49], [-12.46, -10.66, 24.88], [-2.82, -4.46, 25.66], [-14.34, -9.4, 25.96], [-0.73, -2.13, 26.44], [-12.36, -7.09, 26.81], [-3.02, -0.47, 27.98], [-2.74, -5.46, 28.0], [-12.45, -3.63, 28.57], [-1.51, -3.04, 43.82], [-12.36, -5.39, 42.59], [-3.44, -4.44, 42.59], [-5.35, -5.85, 41.33], [-2.14, -4.91, 40.26], [-11.74, -3.51, 38.96], [-2.78, -2.57, 38.96], [-4.7, -3.97, 37.68], [-1.51, -3.04, 36.59], [-12.4, -5.4, 35.28], [-3.43, -4.45, 35.26], [-5.34, -5.87, 34.02], [-2.12, -4.94, 32.87], [-11.73, -3.49, 31.7], [-2.73, -2.52, 31.75], [-4.74, -3.94, 30.82], [-2.79, -6.78, 43.82], [-13.64, -9.13, 42.59], [-4.72, -8.18, 42.59], [-6.62, -9.59, 41.33], [-3.42, -8.65, 40.26], [-13.02, -7.25, 38.96], [-4.06, -6.31, 38.96], [-5.98, -7.71, 37.68], [-2.78, -6.78, 36.59], [-13.67, -9.12, 35.29], [-4.7, -8.19, 35.29], [-6.62, -9.56, 33.97], [-3.43, -8.63, 32.92], [-13.07, -7.29, 31.59], [-4.06, -6.37, 31.61], [-5.99, -7.7, 30.3], [-7.9, -4.91, 43.82], [-7.25, -7.26, 42.59], [-9.84, -6.31, 42.59], [-11.74, -7.72, 41.33], [-8.54, -6.78, 40.26], [-6.63, -5.38, 38.96], [-9.18, -4.44, 38.96], [-11.1, -5.84, 37.68], [-7.9, -4.91, 36.59], [-7.27, -7.25, 35.3], [-9.84, -6.33, 35.26], [-11.77, -7.73, 33.96], [-8.6, -6.85, 32.9], [-6.68, -5.45, 31.72], [-9.18, -4.47, 31.8], [-11.03, -5.92, 30.6], [-4.06, -10.52, 43.82], [-11.09, -1.65, 42.59], [-2.16, -0.7, 42.59], [-4.07, -2.11, 41.33], [-0.86, -1.17, 40.26], [-14.3, -10.99, 38.96], [-5.34, -10.05, 38.96], [-3.43, -0.23, 37.68], [-4.06, -10.52, 36.59], [-11.09, -1.61, 35.26], [-2.13, -0.68, 35.26], [-4.05, -2.1, 34.08], [-0.8, -1.09, 32.87], [-14.26, -10.86, 31.63], [-5.31, -10.01, 31.61], [-3.41, -0.22, 30.49], [-9.18, -8.65, 43.82], [-8.53, -11.0, 42.59], [-11.12, -10.05, 42.59], [-9.18, -0.24, 41.33], [-9.82, -10.52, 40.26], [-7.9, -9.12, 38.96], [-10.46, -8.18, 38.96], [-12.38, -9.58, 37.68], [-9.18, -8.65, 36.59], [-8.53, -10.97, 35.29], [-11.1, -10.05, 35.3], [-9.16, -0.2, 33.98], [-9.78, -10.48, 32.96], [-7.9, -9.08, 31.6], [-10.51, -8.33, 31.63], [-12.42, -9.52, 30.15], [-6.62, -1.17, 43.82], [-5.97, -3.52, 42.59], [-8.56, -2.57, 42.59], [-10.46, -3.98, 41.33], [-7.26, -3.04, 40.26], [-5.35, -1.64, 38.96], [-7.9, -0.7, 38.96], [-9.82, -2.1, 37.68], [-6.62, -1.17, 36.59], [-5.99, -3.51, 35.26], [-8.54, -2.55, 35.27], [-10.49, -3.96, 34.07], [-7.28, -2.97, 32.86], [-5.34, -1.55, 31.74], [-7.84, -0.53, 31.61], [-9.75, -2.06, 30.58]], "largest_force_eV_per_A": 0.065}, "run_times": ["structure search with the learned potential PET-MAD and D3 (216 atoms): 319 s on 16 vCPUs (Intel Xeon).", "r²SCAN+rVV10 potentials and edges of a bulk crystal in our DFT code (20 atoms): 6 s on 16 vCPUs (AMD EPYC).", "HSE06 band edges of a bulk crystal in our DFT code (20 atoms): 18 s on 16 vCPUs (AMD EPYC).", "r²SCAN+rVV10 relaxation of a slab in our DFT code, 3 runs (96 to 216 atoms): 172 to 2,356 s each on 16 vCPUs (AMD EPYC, Intel Xeon).", "r²SCAN+rVV10 single point of a slab in our DFT code (216 atoms): 701 s on 60 vCPUs (Intel Xeon).", "r²SCAN+rVV10 single point of a slab in our DFT code, 2 runs (96 to 120 atoms): 185 to 483 s each on 16 vCPUs (AMD EPYC, Intel Xeon)."]}